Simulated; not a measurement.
{"formula": "Y2Si9B36C", "space_group": "Cm", "property": "surface energy and band edges", "of": {"face": "(1 1 0)", "terminations": ["B, with SiB2 at 0.18 Å beneath it as cut", "Y, with SiB at 0.52 Å beneath it as cut"]}, "method": {"name": "r²SCAN on a slab, with HSE06 for the band edges that are marked so", "program": "dft", "known_error": "We haven't tested such a face's values against measurement."}, "notes": ["The surface stress is rough: in our test on one face of a metal, it went from 0.8 to 1.9 N/m with the mesh and the thickness.", "The slab's two sides differ, so its energy and stress are their means, and any pair of numbers is in the order of the terminations.", "The slab is bare and stoichiometric. A learned potential (PET-OMat) chose its cut and starting positions, from which r²SCAN relaxed it, with its middle held. A reconstruction may have been missed.", "The remaining notes are on the crystal's structure and ground state.", "In an intermetallic compound, boride, carbide or silicide of a transition metal, the gap in r²SCAN can be too wide as well as too narrow."], "caution": "Some of these results are doubtful; see the notes after them.", "structure": {"cell": {"a": 12.477, "b": 10.099, "c": 7.993, "beta": 105.43}, "sites": [["Y", "4b", 0.0007, 0.2492, -0.0008], ["Si", "2a", 0.0134, 0, 0.8352], ["Si", "2a", 0.1779, 0, 0.0724], ["Si", "2a", 0.3191, 0, 0.9275], ["Si", "2a", 0.4868, 0, 0.1583], ["Si", "2a", 0.7955, 0, 0.4554], ["Si", "4b", 0.2121, 0.1946, 0.2446], ["Si", "4b", 0.2899, 0.1934, 0.7529], ["B", "2a", 0.6249, 0, 0.0536], ["B", "2a", 0.7328, 0, 0.7726], ["B", "2a", 0.7562, 0, 0.203], ["B", "2a", 0.872, 0, 0.9332], ["B", "4b", 0.0151, 0.1571, 0.6743], ["B", "4b", 0.0385, 0.0866, 0.4789], ["B", "4b", 0.0541, 0.3251, 0.6985], ["B", "4b", 0.0931, 0.2209, 0.376], ["B", "4b", 0.1035, 0.3709, 0.5159], ["B", "4b", 0.1328, 0.2069, 0.6053], ["B", "4b", 0.1397, 0.41, 0.8698], ["B", "4b", 0.215, 0.3552, 0.0794], ["B", "4b", 0.2833, 0.3567, 0.9081], ["B", "4b", 0.358, 0.4099, 0.1237], ["B", "4b", 0.3708, 0.1996, 0.3929], ["B", "4b", 0.4021, 0.3546, 0.4929], ["B", "4b", 0.4108, 0.214, 0.6248], ["B", "4b", 0.4472, 0.3216, 0.3019], ["B", "4b", 0.4631, 0.0837, 0.5218], ["B", "4b", 0.4901, 0.1515, 0.3272], ["C", "2a", 0.6836, 0, 0.564]], "relaxed_in": "r²SCAN", "starting_structure": "a guess, made by putting other elements into another crystal's structure, and relaxing or resizing it with learned potentials", "slab": {"atoms": 144, "thickness_A": 23.2, "surface_cell": {"a": 7.99, "b": 8.03, "gamma": 78.1}}}, "values": {"mean_surface_energy_J_per_m2": 2.54, "ionisation_energy_eV": null, "electron_affinity_eV": null, "mean_tensile_surface_stress_averaged_over_directions_N_per_m": 1.4, "outer_atoms_move_out_from_slab_middle_A": [{"B": -0.18}, {"Y": -0.24}]}, "ground_state": {"method": "r²SCAN", "program": "dft", "energy_above_hull_meV_per_atom": 0, "magnetic_order": "none"}, "notes_on_the_results": {"notes": ["Once relaxed, the slab seems to have an electric field inside, which tilts its levels from one face to the other. So its levels are unreliable, and aren't given as values.", "Relaxing moves B atoms by up to 1.2 Å, so the values are of a face that has rearranged, and may no longer end as it was cut.", "The slab has next to no gap, because its faces have states of their own or charge passes between them. Moments or a larger reconstruction could open a gap and lower the energy.", "The cut breaks 15.9 B–B (1.76 to 1.81 Å), 9.6 Y–B (2.77 to 2.96 Å), 4.8 Si–Si (2.35 to 2.37 Å) and 1.6 Y–Si (3.30 Å) bonds per nm², besides 3.2 Y–Si (2.86 to 2.89 Å) contacts, for the two new faces together.", "Another cut of this face gives 2.5 J/m², as the mean of its two sides."]}, "run_times": {"this_property": ["The learned potential PET-OMat, first guess at the structure, which DFT may not use (48 atoms): 19 s on 4 vCPUs (AMD EPYC).", "The learned potential PET-OMat, screening and relaxations of candidate slabs, 4 runs: from 2.8 min (at most 128 atoms, 1 face) to 9.0 min (at most 200 atoms, 8 faces) on 16 vCPUs (AMD EPYC), summing to 20 min.", "r²SCAN single point, 27 runs: from 13 s (48 atoms, 36 k-points) to 4.6 min (144 atoms, 49 k-points, cell with vacuum) on 16 vCPUs (AMD EPYC), summing to 50 min.", "r²SCAN single point (48 atoms, 20 k-points): 25 s on 4 vCPUs (AMD EPYC).", "r²SCAN relaxation in a fixed cell, 12 runs (cell with vacuum): from 35 s (96 atoms, 4 k-points, 9 steps) to 4.4 min (144 atoms, 25 k-points, 9 steps) on 16 vCPUs (AMD EPYC), summing to 24 min.", "HSE06 single point with band energies (48 atoms, 36 k-points, bands at 2 k-points): 40 s on 32 vCPUs (AMD EPYC).", "r²SCAN single point with band energies, 2 runs: 12 s (48 atoms, 36 k-points, bands at 1 k-point) and 5.1 min (144 atoms, 49 k-points, bands at 20 k-points, cell with vacuum) on 16 vCPUs (AMD EPYC).", "r²SCAN single point with band energies (48 atoms, 18 k-points, bands at 1 k-point): 25 s on 4 vCPUs (AMD EPYC).", "HSE06 single point, 4 runs (96 atoms, cell with vacuum): from 1.7 min (4 k-points) to 3.2 min (9 k-points) on 16 vCPUs (AMD EPYC), summing to 11 min.", "Together these used 30 vCPU-hours.", "These runs were for 5 cuts of its faces together."]}}